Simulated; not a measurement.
{"formula": "CsCu2Mn3Te6", "space_group": "C2/m", "property": "plasma frequency and Fermi velocity", "method": {"name": "r²SCAN+rVV10", "program": "The DFT code and BoltzTraP2 26.3.1", "known_error": "In our tests on 28 metals, its plasma frequencies missed the measured ones by 13% in the median and were mostly too high, most of all in the magnets Fe and FeSn, at 1.7 and 2.6 times the measured."}, "notes": ["BoltzTraP2 interpolated the bands from 3740 irreducible k-points. The sums over the Fermi surface are at 300 K, without spin–orbit coupling. The plasma frequency is Drude's, unscreened. All electrons are taken to have one mean free path λ, which isn't calculated. Correlations that make electrons heavier are left out.", "These are the figures of the magnetic order that is given, and can change much with that order.", "The remaining notes are on the crystal's structure and ground state.", "r²SCAN+rVV10 can give a metal moments that are too large, or that the real one lacks, and can choose the wrong order."], "structure": {"cell": {"a": 17.476, "b": 4.041, "c": 9.903, "beta": 113.04}, "sites": [["Cs", "2a", 0, 0, 0], ["Cu", "4i", 0.2793, 0, 0.0912], ["Mn", "2c", 0, 0, 0.5], ["Mn", "4i", 0.2894, 0, 0.3654], ["Te", "4i", 0.1447, 0, 0.4331], ["Te", "4i", 0.2985, 0, 0.8481], ["Te", "4i", 0.4319, 0, 0.2939]], "relaxed_in": "r²SCAN+rVV10", "starting_structure": "a guess, made by putting other elements into another crystal's structure, and relaxing or resizing it with learned potentials"}, "values": {"plasma_frequency_eV": 2.08, "rms_fermi_velocity_1e5_m_per_s": 3.4, "resistivity_times_mean_free_path_1e-16_ohm_m2": 43.3, "lowest_plasma_frequency_eV": 1.6, "highest_plasma_frequency_eV": 2.38, "resistivity_times_mean_free_path_along_best_axis_1e-16_ohm_m2": 34.4, "resistivity_times_mean_free_path_along_worst_axis_1e-16_ohm_m2": 60.5, "spin_polarisation_of_current_percent": 96}, "ground_state": {"method": "r²SCAN+rVV10", "program": "dft", "energy_above_hull_meV_per_atom": 17, "magnetic_order": "ferromagnetic"}, "notes_on_the_results": {"notes": ["The plasma frequency is 2.38 eV along b, 2.18 along a and 1.60 normal to the ab plane, with a root mean square of 2.08.", "The resistivity times λ is 34.4 × 10⁻¹⁶ Ω m² along b, 42.3 along a and 60.5 normal to the ab plane, with a harmonic mean of 43.3.", "The mean plasma frequency is 2.06 eV for the majority spin and 0.28 eV for the minority spin, which add in squares. In these sums the two spins have 0.37 and 0.01 states per eV and atom, with root-mean-square velocities of 3.41 and 2.90 × 10⁵ m/s. With one relaxation time, the current's spin polarisation is 96%, in favour of the majority spin."]}, "run_times": {"this_property": ["r²SCAN+rVV10 single point with band energies, 19 runs (12 atoms, 300 k-points, spin-polarised): from 57 s (bands at 205 k-points) to 4.0 min (bands at 467 k-points) on 16 vCPUs, summing to 41 min.", "BoltzTraP2, band interpolation and Boltzmann transport, 4 runs (12 atoms, 11 bands): from 3 s (69 irreducible k-points) to 10 s (1,326 irreducible k-points) on 4 vCPUs (AMD EPYC), summing to 21 s.", "BoltzTraP2, band interpolation and Boltzmann transport (12 atoms, 11 bands, 3,740 irreducible k-points): 33 s on 32 vCPUs (Intel Xeon).", "Together these used 11 vCPU-hours."]}}